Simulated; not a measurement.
{"title": "Ordered monolayers of R–PO(OH)₂ (R = phenyl) on bare Ni(111)", "method": "Plane-wave PAW DFT in VASP 6.6.1, at 0 K with no vibrations. rev-vdW-DF2 relaxed the structures, and r²SCAN+rVV10, optB88-vdW and BEEF-vdW are single points on those. The three vdW-DFs use VASP's recommended PAW datasets at 500 eV, and r²SCAN+rVV10 harder ones at 600 eV. The single points have real-space projectors, a dipole correction and on a metal a finer mesh of k-points than the relaxations. Smearing is Gaussian, of 0.15 eV on a metal and otherwise 0.03, and energies are extrapolated to none. At each density, rigid molecules with extended chains were packed from random starts, the learned potential PET-MAD-S with D3 relaxed and varied the best of those, and DFT relaxed the lowest few. The free molecule is the lowest of up to four conformers, with its chain extended. A second search on the potential began from the lowest arrangements of the heads and their protons that it had found with ethyl tails. Further searches started with a ring lying flat on the face, and at each density also with an upright molecule beside it. That one was free to leave the face. The face is a ferromagnet, with collinear spins.", "known_errors": "This kind of calculation missed our marks against measured monolayers, each of which was compared at its measured density, or else at the one with the lowest energy per molecule. For 33 layers the change of work function was off by 0.5 to 0.6 eV (69 to 87%, by the functional), mostly too negative, which is about as poor as guessing one value. Only 8 of those were measured from a clean face, and there rev-vdW-DF2 was off by 0.4 eV (56%). The tilts of 22 were off by 23° (109%), mostly too large. The thicknesses of 13 were off by 18%, and the densities of 18 by 19%, both mostly too small. The energies are unchecked. A second, harder search of 55 random layers found a packing over 0.1 eV lower for 3 of them, by up to 0.3 eV (16%). It moved their changes of work function, which depend strongly on the packing, by about 0.14 eV (12%) on average, and by up to 1.6 eV. Finer k-points moved 16 layers' energies by at most 0.02 eV (0.3% on average). The layer is a perfect crystal with at most three molecules in its cell, on a flat face. So small a cell can space the heads unevenly, which overstates a layer's crowding. A real layer has disordered chains, domains and pinholes, and may rebuild the face, as thiolates do on Cu, Ag and Au by binding adatoms. The search started from the stated form of the head, with acidic protons free to move, so another form may be lower. No barrier to forming the layer, or to its falling apart, was calculated. The energies leave out the entropy that a gas loses on binding, and any solvent, so they don't by themselves say which density forms. ", "face": {"name": "bare Ni(111)", "made": "The slab was cut from the bulk crystal, with 4 atomic layers. The lowest 2 are held at the bulk's places. It keeps the lattice constants of r²SCAN+rVV10, and was relaxed again in each layer's own cell."}, "molecule": {"formula": "C₆H₇O₃P", "smiles": "OP(=O)(O)c1ccccc1", "R": "phenyl"}, "equation": "R–PO(OH)₂ → RPO₃H* + ½ H₂", "notation": "* marks what is on the face, and a negative energy is downhill from the clean face and the gas. A tilt is from the face's normal, and the thickness runs from the clean face's highest atom to each molecule's highest, both other than H, and is averaged over the cell's molecules. The change of work function is that of the vacuum level over the face, against that under the slab. The change of moment is the whole cell's spin less the clean slab's, and is uncertain by about 0.2 μB, a third of a thiolate's.", "layers": [{"molecules_per_nm²": 4.81, "area_per_molecule_Å²": 20.8, "molecules_in_the_cell": 2, "k_points": "7×7, and 5×5 in r²SCAN+rVV10", "energy_of_the_equation_per_molecule_eV": {"rev-vdW-DF2": -1.69, "r²SCAN+rVV10": -2.16, "optB88-vdW": -1.98, "BEEF-vdW": -0.97}, "energy_per_area_in_rev-vdW-DF2_eV_per_nm²": -8.1, "change_of_work_function_eV": {"rev-vdW-DF2": -1.59, "r²SCAN+rVV10": -1.51, "optB88-vdW": -1.54, "BEEF-vdW": -1.39}, "change_of_moment_per_molecule_μB": {"rev-vdW-DF2": 0.2, "r²SCAN+rVV10": 0.2, "optB88-vdW": 0.1, "BEEF-vdW": 0.2}, "work_function_of_the_clean_slab_eV": {"rev-vdW-DF2": 5.36, "r²SCAN+rVV10": 5.0, "optB88-vdW": 5.39, "BEEF-vdW": 5.27}, "tilt_of_each_tail_degrees": [28, 28], "thickness_Å": 6.9, "each_molecule's_bonds_to_the_face_Å": ["O–Ni 1.96, O–Ni 1.96", "O–Ni 1.96, O–Ni 1.99"], "packings_relaxed_with_the_potential": 236, "DFT's_other_packings_above_it_eV_per_molecule": [0.01, 0.02, 0.06, 0.07]}, {"molecules_per_nm²": 3.85, "area_per_molecule_Å²": 26.0, "molecules_in_the_cell": 2, "k_points": "4×9, and 3×6 in r²SCAN+rVV10", "energy_of_the_equation_per_molecule_eV": {"rev-vdW-DF2": -1.85, "r²SCAN+rVV10": -2.33, "optB88-vdW": -2.12, "BEEF-vdW": -1.29}, "energy_per_area_in_rev-vdW-DF2_eV_per_nm²": -7.1, "change_of_work_function_eV": {"rev-vdW-DF2": -1.86, "r²SCAN+rVV10": -1.82, "optB88-vdW": -1.81, "BEEF-vdW": -1.69}, "change_of_moment_per_molecule_μB": {"rev-vdW-DF2": 0.2, "r²SCAN+rVV10": 0.1, "optB88-vdW": 0.2, "BEEF-vdW": 0.2}, "work_function_of_the_clean_slab_eV": {"rev-vdW-DF2": 5.37, "r²SCAN+rVV10": 5.01, "optB88-vdW": 5.39, "BEEF-vdW": 5.28}, "tilt_of_each_tail_degrees": [17, 48], "thickness_Å": 6.7, "each_molecule's_bonds_to_the_face_Å": ["O–Ni 2.03, O–Ni 2.04", "O–Ni 1.99, O–Ni 2.02, O–Ni 2.14, O–Ni 2.20"], "packings_relaxed_with_the_potential": 238, "DFT's_other_packings_above_it_eV_per_molecule": [0.07, 0.07, 0.08, 0.09, 0.15]}, {"molecules_per_nm²": 3.21, "area_per_molecule_Å²": 31.2, "molecules_in_the_cell": 2, "k_points": "4×7, and 3×5 in r²SCAN+rVV10", "energy_of_the_equation_per_molecule_eV": {"rev-vdW-DF2": -2.11, "r²SCAN+rVV10": -2.58, "optB88-vdW": -2.16, "BEEF-vdW": -0.99}, "energy_per_area_in_rev-vdW-DF2_eV_per_nm²": -6.8, "change_of_work_function_eV": {"rev-vdW-DF2": -1.66, "r²SCAN+rVV10": -1.54, "optB88-vdW": -1.61, "BEEF-vdW": -1.46}, "change_of_moment_per_molecule_μB": {"rev-vdW-DF2": -0.5, "r²SCAN+rVV10": -0.8, "optB88-vdW": -0.6, "BEEF-vdW": -0.5}, "work_function_of_the_clean_slab_eV": {"rev-vdW-DF2": 5.37, "r²SCAN+rVV10": 5.02, "optB88-vdW": 5.39, "BEEF-vdW": 5.28}, "tilt_of_each_tail_degrees": [89, 38], "thickness_Å": 5.3, "each_molecule's_bonds_to_the_face_Å": ["O–Ni 2.01, C–Ni 2.02, C–Ni 2.03, O–Ni 2.06, C–Ni 2.06, C–Ni 2.08, C–Ni 2.09, C–Ni 2.12", "O–Ni 1.97, O–Ni 2.11"], "packings_relaxed_with_the_potential": 206, "doubts": ["Some of these results are doubtful; see the notes after them."], "notes_on_the_results": {"doubts": ["A ring has leant over, and binds the metal through its own carbons, so its values are unlike an upright layer's, which in BEEF-vdW is often the lower."]}}], "between_the_densities": {"molecules_per_nm²_with_the_lowest_energy_per_molecule": {"rev-vdW-DF2": 3.21, "r²SCAN+rVV10": 3.21, "optB88-vdW": 3.21, "BEEF-vdW": 3.85}, "one_density_is_within_0.05_eV_of_the_lowest_in_every_method": false, "energy_of_each_added_molecule_eV": {"from 3.21 to 3.85 per nm²": {"rev-vdW-DF2": -0.6, "r²SCAN+rVV10": -1.1, "optB88-vdW": -1.9, "BEEF-vdW": -2.8}, "from 3.85 to 4.81 per nm²": {"rev-vdW-DF2": -1.0, "r²SCAN+rVV10": -1.5, "optB88-vdW": -1.4, "BEEF-vdW": 0.3}}, "note": "An added molecule's energy is a small difference between two layers, which magnifies their errors several times."}, "structure_of_one_layer": {"molecules_per_nm²": 4.81, "cell_Å": [[-1.225, 6.366, 0.0], [-6.126, -2.122, 0.0], [0.0, 0.0, 36.0]], "atoms_Å": ["Ni -1.23 3.54 1.00 held", "Ni -6.13 0.71 3.00 held", "Ni -4.90 0.01 5.00", "Ni -3.68 -0.71 6.96", "Ni -2.45 5.66 1.00 held", "Ni -1.23 4.95 3.00 held", "Ni -6.11 2.13 5.05", "Ni -4.93 1.39 7.10", "Ni -4.90 1.41 1.00 held", "Ni -3.68 0.71 3.00 held", "Ni -2.43 0.00 5.05", "Ni -2.45 5.63 7.10", "Ni -6.13 3.54 1.00 held", "Ni -4.90 2.83 3.00 held", "Ni -3.68 2.10 5.04", "Ni -2.45 1.42 7.12", "Ni -6.13 -0.71 1.00 held", "Ni -4.90 -1.41 3.00 held", "Ni -4.90 4.24 5.00", "Ni -3.68 3.53 6.94", "Ni -2.45 1.41 1.00 held", "Ni -1.23 0.71 3.00 held", "Ni -7.35 4.23 5.03", "Ni -6.09 3.56 7.09", "Ni -3.68 3.54 1.00 held", "Ni -2.45 2.83 3.00 held", "Ni -1.24 2.12 5.02", "Ni -6.14 -0.71 6.96", "Ni -3.68 -0.71 1.00 held", "Ni -3.68 4.95 3.00 held", "Ni -2.45 4.25 5.00", "Ni -1.24 3.53 6.98", "O -5.04 1.07 9.03", "P -3.87 1.58 9.87", "O -4.05 3.08 10.29", "O -2.54 1.44 9.08", "C -3.67 0.74 11.44", "C -3.06 -0.51 11.50", "C -2.82 -1.12 12.73", "C -3.20 -0.48 13.91", "C -3.82 0.77 13.86", "C -4.06 1.38 12.63", "H -1.32 1.26 9.77", "H -2.73 -1.00 10.58", "H -2.32 -2.09 12.76", "H -2.99 -0.95 14.88", "H -4.12 1.28 14.78", "H -4.54 2.36 12.59", "O -6.56 -1.13 10.25", "P -6.10 -2.56 9.83", "O -4.77 -2.43 9.04", "O -7.15 -3.32 9.00", "C -5.89 -3.40 11.41", "C -6.03 -4.79 11.47", "C -6.04 -5.44 12.71", "C -5.89 -4.69 13.88", "C -5.72 -3.31 13.82", "C -5.72 -2.66 12.58", "H -9.72 -4.96 9.76", "H -6.16 -5.35 10.55", "H -6.16 -6.52 12.75", "H -5.91 -5.20 14.85", "H -5.59 -2.73 14.73", "H -5.62 -1.57 12.53"]}, "run_times": ["rev-vdW-DF2 relaxation of a molecule in VASP, with the learned potential PET-MAD-S choosing the steps, 2 runs (17 atoms): 363 to 450 s each on 32 vCPUs (AMD EPYC, Intel Xeon).", "single points of a molecule in VASP, in rev-vdW-DF2, optB88-vdW, BEEF-vdW (17 atoms): 207 s on 32 vCPUs (Intel Xeon).", "single points of a molecule in VASP, in r²SCAN+rVV10 (17 atoms): 248 s on 32 vCPUs (AMD EPYC).", "rev-vdW-DF2 relaxation of a molecule in VASP, with the learned potential PET-MAD-S choosing the steps (2 atoms): 160 s on 8 vCPUs (AMD EPYC).", "single points of a molecule in VASP, in rev-vdW-DF2, optB88-vdW, BEEF-vdW (2 atoms): 206 s on 8 vCPUs (AMD EPYC).", "single points of a molecule in VASP, in r²SCAN+rVV10 (2 atoms): 183 s on 8 vCPUs (AMD EPYC).", "search over packings with the learned potential PET-MAD-S and D3, 17 runs (56 to 80 atoms): 331 to 736 s each on 32 vCPUs (AMD EPYC, Intel Xeon).", "rev-vdW-DF2 relaxation in VASP, with the learned potential PET-MAD-S choosing the steps, 12 runs (64 to 80 atoms): 6,629 to 26,759 s each on 32 vCPUs (AMD EPYC, Intel Xeon).", "rev-vdW-DF2 relaxation in VASP, with the learned potential PET-MAD-S choosing the steps, 15 runs (24 to 48 atoms): 1,140 to 10,272 s each on 16 vCPUs (AMD EPYC, Intel Xeon).", "single points in VASP, in rev-vdW-DF2, optB88-vdW, BEEF-vdW, with spin, 14 runs (32 to 80 atoms): 4,852 to 12,562 s each on 32 vCPUs (AMD EPYC, Intel Xeon).", "single points in VASP, in r²SCAN+rVV10, with spin, 6 runs (32 to 80 atoms): 9,319 to 26,681 s each on 32 vCPUs (AMD EPYC, Intel Xeon).", "search over packings with the learned potential PET-MAD-S and D3, 7 runs (36 to 40 atoms): 172 to 315 s each on 16 vCPUs (AMD EPYC, Intel Xeon)."]}